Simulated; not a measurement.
{"formula": "Fr3Ca2H7", "space_group": "I4/mmm", "property": "elastic stiffness", "method": {"name": "r²SCAN, from the stresses under strains of about 1% with the atoms relaxed, at 0 K", "program": "dft", "known_error": "In our tests of r²SCAN on semiconductors and insulators without moments, the bulk modulus was typically 6% from the measured one (167 crystals), and the shear modulus 4%, mostly too high (57)."}, "notes": ["The constants are the independent ones, in Voigt's notation, with x along a and y in the plane of a and b.", "The first three moduli are a polycrystal's, as Hill's means of Reuss's and Voigt's bounds, and they give the sound speeds and the Debye temperature. The hydrostatic bulk modulus is a single crystal's, in the limit of zero pressure. The minimum conductivity is Cahill's estimate of what vibrations alone would carry in the same solid fully disordered, at high temperature, and isn't the crystal's.", "An elastically stable crystal can still have unstable vibrations.", "The values leave out spin–orbit coupling.", "The remaining notes are on the crystal's structure and ground state.", "Nearly all the compounds of Fr from which the hull is built are copies of like elements' compounds, so a missing competing phase is likelier than usual.", "The gap in r²SCAN is typically 20 to 30% too narrow, by our tests."], "structure": {"cell": {"a": 4.635, "c": 25.141}, "sites": [["Fr", "2a", 0, 0, 0], ["Fr", "4e", 0, 0, 0.1867], ["Ca", "4e", 0, 0, 0.4073], ["H", "2b", 0, 0, 0.5], ["H", "4e", 0, 0, 0.3165], ["H", "8g", 0, 0.5, 0.0936]], "relaxed_in": "r²SCAN", "starting_structure": "a guess, made by putting other elements into another crystal's structure, with its cell estimated from like compounds, by learned potentials and a fit to DFT's volumes"}, "values": {"bulk_modulus_GPa": 18.5, "shear_modulus_GPa": 12.4, "young_modulus_GPa": 30.5, "poisson_ratio": 0.23, "elastically_stable": true, "elastic_constants_GPa": {"C11": 40.2, "C12": 10.2, "C13": 8.0, "C33": 34.7, "C44": 8.6, "C66": 18.4}, "density_g_per_cm3": 4.65, "hydrostatic_bulk_modulus_GPa": 18.5, "bulk_modulus_bounds_GPa": [18.5, 18.6], "shear_modulus_bounds_GPa": [11.8, 13.0], "universal_anisotropy_index": 0.52, "bulk_over_shear_modulus": 1.49, "young_moduli_along_x_y_z_GPa": [36.5, 36.5, 32.2], "linear_compressibilities_along_x_y_z_per_TPa": [16.5, 16.5, 21.2], "longitudinal_sound_speed_km_per_s": 2.75, "transverse_sound_speed_km_per_s": 1.64, "mean_sound_speed_km_per_s": 1.81, "debye_temperature_K": 191, "minimum_lattice_thermal_conductivity_W_per_m_K": 0.42}, "ground_state": {"method": "r²SCAN", "program": "dft", "energy_above_hull_meV_per_atom": 5, "magnetic_order": "none"}, "run_times": {"this_property": ["r²SCAN relaxation in a fixed cell for the elastic constants, 4 runs (12 atoms, 100 k-points): from 18 s (5 steps) to 30 s (4 steps) on 16 vCPUs (Intel Xeon), summing to 89 s.", "r²SCAN relaxation in a fixed cell for the elastic constants (12 atoms, 100 k-points, 3 steps): 40 s on 4 vCPUs (Intel Xeon).", "Together these used 26 vCPU-minutes."]}}